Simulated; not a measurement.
{"material": "Pn-3m Cu₂O(111) on Pbcn CaNb₂O₆(100)", "family": "junctions of semiconductors and insulators", "design": {"substrate": "CaNb2O6", "film": "Cu2O", "fit": 1}, "method": "One abrupt interface between two stoichiometric slabs in vacuum, at 0 K, with the film strained to the substrate. Indices are on the axes of each space group's standard setting. Each crystal was relaxed beforehand in r²SCAN+rVV10 in VASP. The learned potential PET-MAD ranked its faces and endings, and with D3 chose the arrangement, and but for magnetic metals and some other magnets set the film's thinning and inner displacements and each slab's far face, which DFT holds as they are. r²SCAN+rVV10 in our DFT code (PAW, 480 eV, dipole correction) relaxed up to 6 Å on each side of the interface, and the same atoms of each slab alone, for up to three pairs of endings. The values are those of the pair with the highest work of separation less the cost of its two cuts, which is the potential's less what the bare slabs gain in DFT. Band edges are those of the unstrained bulk crystals in HSE06, plus any spin–orbit shift from r²SCAN in VASP, lined up by the atoms' potentials in each slab's middle, and followed to the interface along any field there.", "check_against_measurements": {"summary": "The valence offsets were compared with published measurements on 103 pairs, whatever face was measured, and the conduction offsets on 40, many of them derived from measured gaps. They were 0.91 and 0.93 eV off (root mean square). Half of the valence offsets were within 0.38 eV, but 19 missed by over 1 eV, and the worst by 3.9 eV. Sorted afterwards, those with a face that is said to be made neutral by a partly filled plane, or with a warning of a field, did no better than predicting no change, and those with a gap of over 6 eV were about 1.2 eV off. The work and the dipole are unchecked. About a fifth of the library was added after this comparison: most of its magnets, ordered alloys and semimetals, every crystal of over 24 atoms, and those with Pr, Nd or a noble gas.", "properties": {"valence offset": {"bar": "missed, with a mean error in a change of 0.92 eV, against a bar of 0.35 and 1.76 for predicting no change", "least_change_taken_as_resolved": "0.95 eV"}, "conduction offset": {"bar": "missed, with a mean error in a change of 0.70 eV, against a bar of 0.35 and 1.42 for predicting no change", "least_change_taken_as_resolved": "0.95 eV"}}}, "warnings": ["Only those faces of CaNb₂O₆ that have small cells were tried, so it may have one of lower energy.", "Nothing tests how far the two crystals would react in time, or whether this interface could be grown. Other faces, endings or oxygen contents can give very different values."], "caution": "Some of these results are doubtful; see the notes after them.", "substrate": {"formula": "CaNb2O6", "space_group": "Pbcn", "lattice_lengths_A": [14.981, 5.737, 5.206], "face": "(100)", "cells_in_the_ending": 1, "outer_planes_before_relaxing": "Ca, O₄ at 1.4 Å, Nb₂ at 2.5 Å (the cut goes through a plane of Ca₂, and leaves it partly filled, with Ca)", "on_the_relaxed_bare_face": "each element's outermost atom lies at a depth of 0.0 Å for Ca, 0.8 Å for O and 2.0 Å for Nb", "hse06_gap_eV": 5.28, "r2scan_rvv10_gap_without_spin_orbit_coupling_eV": 4.18, "spin_orbit_coupling_included": true, "bare_ionisation_energy_eV": 4.62, "bare_electron_affinity_eV": -0.66}, "film": {"formula": "Cu2O", "space_group": "Pn-3m", "lattice_lengths_A": [4.24, 4.24, 4.24], "face": "(111)", "cells_in_the_ending": 1, "outer_planes_before_relaxing": "O, Cu₄ at 0.6 Å, O at 1.2 Å, O at 2.4 Å", "on_the_relaxed_bare_face": "each element's outermost atom lies at a depth of 0.0 Å for O and 0.7 Å for Cu", "note": "The lattice lengths are the unstrained crystal's, and the bare levels the strained film's.", "hse06_gap_eV": 1.95, "r2scan_rvv10_gap_without_spin_orbit_coupling_eV": 0.79, "spin_orbit_coupling_included": true, "bare_ionisation_energy_eV": 5.83, "bare_electron_affinity_eV": 3.87}, "fit": "2 cells of Cu₂O(111) on 2 of CaNb₂O₆(100), with [10-1] along [010], in 59.7 Å² and 216 atoms; the film is strained by +0.3% and −4.3% in the plane and +3.5% along its normal", "values": {"valence_offset_eV": 1.1, "conduction_offset_eV": -2.23, "work_of_separation_J_per_m2": 0.78, "shortest_distance_across_A": 1.88, "interface_dipole_eV": 2.31, "alignment": "straddling (type I), with the lower conduction edge in Cu₂O and the higher valence edge in Cu₂O"}, "standard_errors": {}, "definitions": {"valence_offset_eV": "The film's valence edge less the substrate's.", "conduction_offset_eV": "The film's conduction edge less the substrate's.", "work_of_separation_J_per_m2": "The energy to part the interface into two relaxed slabs, with the film still strained.", "shortest_distance_across_A": "The shortest distance between an atom of the substrate and one of the film.", "interface_dipole_eV": "How far joining raises the film's levels against the substrate's, from where a common vacuum level puts them."}, "search": ["the learned potential PET-MAD, with D3's dispersion, relaxed 32 placings, and has a work of separation of 0.86 J/m² for this one", "CaNb₂O₆ ends, before relaxing and in one cell of its face, in Ca, O₄ at 1.4 Å, Nb₂ at 2.5 Å (the cut goes through a plane of Ca₂, and leaves it partly filled, with Ca)", "Cu₂O ends, before relaxing and in one cell of its face, in O, Cu₄ at 0.6 Å, O at 1.2 Å, O at 2.4 Å"], "other_endings": [], "bonding": "shortest distance across 1.88 Å (Cu–O, the film's atom first); contacts within 1.17 times their covalent radii and 0.7 Å of both atoms' shortest: Cu–O 1.7 per nm² at 1.88 Å, O–Ca 3.3 per nm² at 2.24–2.36 Å, Cu–Ca 1.7 per nm² at 2.98 Å", "structure": {"cell_A": [[0.0, 5.737, 0.0], [-10.413, 0.0, 0.0], [0.0, 0.0, 60.48]], "symbols": "Ca O O O O Nb Nb O O O O Nb Nb O O O O Ca Ca O O O O Nb Nb O O O O Nb Nb O O O O Ca Ca O O O O Nb Nb O O O O Nb Nb O O O O Ca Ca O O O O Nb Nb O O O O Nb Nb O O O O Ca Ca O O O O Nb Nb O O O O Nb Nb O O O O Ca Ca O O O O Nb Nb O O O O Nb Nb O O O O Ca O Cu Cu Cu Cu O O Cu Cu Cu Cu O O Cu Cu Cu Cu O O Cu Cu Cu Cu O O Cu Cu Cu Cu O O Cu Cu Cu Cu O O Cu Cu Cu Cu O O Cu Cu Cu Cu O O Cu Cu Cu Cu O O Cu Cu Cu Cu O O Cu Cu Cu Cu O O Cu Cu Cu Cu O O Cu Cu Cu Cu O O Cu Cu Cu Cu O O Cu Cu Cu Cu O O Cu Cu Cu Cu O O Cu Cu Cu Cu O O Cu Cu Cu Cu O", "substrate_atoms": 108, "positions_from_the_learned_potential_A": [[-1.23, 4.19, 7.89], [-2.04, 2.34, 8.67], [-4.62, 3.45, 8.81], [-0.14, 0.3, 8.88], [-2.66, 5.35, 8.97], [-1.56, 1.12, 9.86], [-4.16, 4.71, 9.98], [-3.27, 0.84, 11.06], [-0.65, 4.96, 11.11], [-0.65, 2.09, 11.28], [-3.25, 3.67, 11.33], [-4.17, 1.8, 12.48], [-1.56, 3.94, 12.48], [-2.66, 2.48, 13.47], [-0.06, 3.26, 13.47], [-4.72, 0.54, 13.62], [-2.11, 5.2, 13.62], [-1.3, 1.29, 14.95], [-3.9, 4.45, 14.95], [-0.49, 5.2, 16.28], [-3.09, 0.54, 16.28], [-2.54, 3.26, 16.43], [-5.15, 2.48, 16.43], [-1.04, 3.94, 17.42], [-3.64, 1.79, 17.42], [-4.56, 3.66, 18.58], [-1.96, 2.08, 18.58], [-1.96, 4.95, 18.8], [-4.56, 0.79, 18.8], [-3.64, 4.66, 19.97], [-1.04, 1.07, 19.97], [-5.15, 5.35, 20.96], [-2.54, 0.39, 20.96], [-3.09, 3.41, 21.11], [-0.49, 2.33, 21.11], [-3.9, 1.58, 22.44], [-1.3, 4.16, 22.44], [-2.11, 2.33, 23.77], [-4.72, 3.41, 23.77], [-0.06, 0.39, 23.92], [-2.66, 5.35, 23.92], [-1.55, 1.07, 24.92], [-4.15, 4.67, 24.9], [-3.26, 0.79, 26.07], [-0.64, 4.88, 26.03], [-0.64, 1.94, 26.38], [-3.26, 3.64, 26.26], [-4.17, 1.78, 27.48], [-1.55, 3.83, 27.39], [-2.73, 2.56, 28.49], [-10.41, 3.23, 28.37], [-4.72, 0.54, 28.6], [-1.92, 5.16, 28.48], [-3.79, 4.53, 29.46], [-6.43, 4.19, 7.89], [-7.25, 2.34, 8.67], [-9.83, 3.45, 8.81], [-5.35, 0.3, 8.88], [-7.86, 5.35, 8.97], [-6.76, 1.12, 9.86], [-9.36, 4.71, 9.98], [-8.48, 0.84, 11.06], [-5.86, 4.96, 11.11], [-5.86, 2.09, 11.28], [-8.46, 3.67, 11.33], [-9.38, 1.8, 12.48], [-6.77, 3.94, 12.48], [-7.87, 2.48, 13.47], [-5.27, 3.26, 13.47], [-9.92, 0.54, 13.62], [-7.32, 5.2, 13.62], [-6.51, 1.29, 14.95], [-9.11, 4.45, 14.95], [-5.7, 5.2, 16.28], [-8.3, 0.54, 16.28], [-7.75, 3.26, 16.43], [-10.35, 2.48, 16.43], [-6.25, 3.94, 17.42], [-8.85, 1.79, 17.42], [-9.77, 3.66, 18.58], [-7.16, 2.08, 18.58], [-7.16, 4.95, 18.8], [-9.77, 0.79, 18.8], [-8.85, 4.66, 19.97], [-6.25, 1.07, 19.97], [-10.35, 5.35, 20.96], [-7.75, 0.39, 20.96], [-8.3, 3.41, 21.11], [-5.7, 2.33, 21.11], [-9.11, 1.58, 22.44], [-6.51, 4.16, 22.44], [-7.32, 2.33, 23.77], [-9.92, 3.41, 23.77], [-5.27, 0.39, 23.92], [-7.87, 5.35, 23.92], [-6.79, 1.05, 24.91], [-9.37, 4.64, 24.93], [-8.51, 0.74, 26.19], [-5.86, 4.94, 26.0], [-5.88, 2.04, 26.29], [-8.47, 3.59, 26.27], [-9.35, 1.7, 27.67], [-6.73, 3.9, 27.36], [-7.88, 2.51, 28.45], [-5.25, 3.29, 28.37], [-9.81, 0.75, 29.25], [-7.27, 5.2, 28.44], [-8.98, 4.4, 29.47], [-5.24, 3.37, 52.59], [-4.1, 0.32, 51.66], [-6.11, 4.78, 51.88], [-6.04, 1.94, 51.83], [-3.61, 3.45, 51.83], [-7.05, 0.51, 51.27], [-3.1, 0.61, 50.07], [-6.79, 0.56, 49.43], [-4.0, 2.02, 49.35], [-3.97, 4.92, 49.29], [-6.61, 3.44, 49.42], [-4.92, 3.47, 48.71], [-6.57, 0.59, 47.59], [-4.87, 3.46, 46.9], [-2.27, 4.89, 46.9], [-2.27, 2.02, 46.9], [-4.87, 0.59, 46.9], [-3.17, 0.59, 46.21], [-4.84, 3.46, 45.06], [-3.14, 0.59, 44.37], [-5.74, 4.89, 44.37], [-5.74, 2.02, 44.37], [-3.14, 3.46, 44.37], [-6.64, 0.59, 43.68], [-3.1, 0.59, 42.53], [-6.61, 0.59, 41.84], [-4.0, 2.03, 41.83], [-4.0, 4.89, 41.84], [-6.61, 3.46, 41.84], [-4.91, 3.46, 41.14], [-6.57, 0.59, 40.0], [-4.87, 3.46, 39.3], [-2.27, 4.89, 39.3], [-2.27, 2.02, 39.3], [-4.87, 0.59, 39.3], [-3.17, 0.59, 38.61], [-4.84, 3.46, 37.46], [-3.14, 0.59, 36.77], [-5.74, 4.89, 36.77], [-5.74, 2.02, 36.77], [-3.14, 3.46, 36.77], [-6.66, 0.59, 36.12], [-2.88, 0.58, 34.94], [-6.56, 0.63, 34.31], [-3.98, 2.01, 34.56], [-3.94, 4.9, 34.45], [-6.75, 3.48, 34.42], [-4.98, 3.46, 33.96], [-6.36, 0.69, 32.5], [-4.2, 3.08, 32.26], [-2.24, 4.7, 32.0], [-2.2, 1.79, 31.68], [-4.63, 0.61, 31.95], [-3.06, 0.31, 31.12], [-0.04, 0.5, 52.59], [-9.3, 3.19, 51.66], [-0.91, 1.91, 51.88], [-0.83, 4.81, 51.83], [-8.81, 0.58, 51.83], [-1.85, 3.38, 51.27], [-8.31, 3.48, 50.07], [-1.58, 3.43, 49.43], [-9.21, 4.89, 49.35], [-9.18, 2.05, 49.29], [-1.41, 0.57, 49.42], [-10.13, 0.6, 48.71], [-1.37, 3.46, 47.59], [-10.08, 0.59, 46.9], [-7.47, 2.03, 46.9], [-7.48, 4.89, 46.9], [-10.08, 3.46, 46.9], [-8.38, 3.46, 46.21], [-10.04, 0.59, 45.06], [-8.34, 3.46, 44.37], [-0.53, 2.03, 44.37], [-0.53, 4.89, 44.37], [-8.34, 0.59, 44.37], [-1.44, 3.46, 43.68], [-8.31, 3.46, 42.53], [-1.4, 3.46, 41.84], [-9.21, 4.89, 41.83], [-9.21, 2.02, 41.84], [-1.4, 0.59, 41.84], [-10.11, 0.59, 41.14], [-1.37, 3.46, 40.0], [-10.08, 0.59, 39.3], [-7.47, 2.03, 39.3], [-7.48, 4.89, 39.3], [-10.08, 3.46, 39.3], [-8.38, 3.46, 38.61], [-10.04, 0.59, 37.46], [-8.34, 3.46, 36.77], [-0.53, 2.03, 36.77], [-0.53, 4.89, 36.77], [-8.34, 0.59, 36.77], [-1.43, 3.46, 36.08], [-8.52, 3.46, 34.94], [-1.34, 3.35, 34.26], [-9.26, 4.94, 34.06], [-9.24, 1.94, 34.11], [-1.24, 0.53, 34.05], [-10.05, 0.59, 33.08], [-1.29, 3.2, 32.43], [-10.03, 0.87, 31.14], [-7.32, 2.15, 31.99], [-7.3, 4.91, 32.12], [-9.93, 3.34, 32.06], [-8.26, 3.56, 31.4]], "relaxed_positions_A": [[-1.23, 4.19, 7.89], [-2.04, 2.34, 8.67], [-4.62, 3.45, 8.81], [-0.14, 0.3, 8.88], [-2.66, 5.35, 8.97], [-1.56, 1.12, 9.86], [-4.16, 4.71, 9.98], [-3.27, 0.84, 11.06], [-0.65, 4.96, 11.11], [-0.65, 2.09, 11.28], [-3.25, 3.67, 11.33], [-4.17, 1.8, 12.48], [-1.56, 3.94, 12.48], [-2.66, 2.48, 13.47], [-0.06, 3.26, 13.47], [-4.72, 0.54, 13.62], [-2.11, 5.2, 13.62], [-1.3, 1.29, 14.95], [-3.9, 4.45, 14.95], [-0.49, 5.2, 16.28], [-3.09, 0.54, 16.28], [-2.54, 3.26, 16.43], [-5.15, 2.48, 16.43], [-1.04, 3.94, 17.42], [-3.64, 1.79, 17.42], [-4.56, 3.66, 18.58], [-1.96, 2.08, 18.58], [-1.96, 4.95, 18.8], [-4.56, 0.79, 18.8], [-3.64, 4.66, 19.97], [-1.04, 1.07, 19.97], [-5.15, 5.35, 20.96], [-2.54, 0.39, 20.96], [-3.09, 3.41, 21.11], [-0.49, 2.33, 21.11], [-3.9, 1.58, 22.44], [-1.3, 4.16, 22.44], [-2.11, 2.33, 23.77], [-4.72, 3.41, 23.77], [-0.06, 0.39, 23.92], [-2.66, 5.35, 23.92], [-1.56, 1.07, 24.92], [-4.16, 4.66, 24.89], [-3.26, 0.79, 26.08], [-0.64, 4.88, 26.03], [-0.63, 1.94, 26.38], [-3.25, 3.64, 26.26], [-4.19, 1.78, 27.49], [-1.55, 3.82, 27.38], [-2.74, 2.56, 28.5], [-10.42, 3.22, 28.39], [-4.75, 0.54, 28.61], [-1.93, 5.16, 28.47], [-3.79, 4.51, 29.43], [-6.43, 4.19, 7.89], [-7.25, 2.34, 8.67], [-9.83, 3.45, 8.81], [-5.35, 0.3, 8.88], [-7.86, 5.35, 8.97], [-6.76, 1.12, 9.86], [-9.36, 4.71, 9.98], [-8.48, 0.84, 11.06], [-5.86, 4.96, 11.11], [-5.86, 2.09, 11.28], [-8.46, 3.67, 11.33], [-9.38, 1.8, 12.48], [-6.77, 3.94, 12.48], [-7.87, 2.48, 13.47], [-5.27, 3.26, 13.47], [-9.92, 0.54, 13.62], [-7.32, 5.2, 13.62], [-6.51, 1.29, 14.95], [-9.11, 4.45, 14.95], [-5.7, 5.2, 16.28], [-8.3, 0.54, 16.28], [-7.75, 3.26, 16.43], [-10.35, 2.48, 16.43], [-6.25, 3.94, 17.42], [-8.85, 1.79, 17.42], [-9.77, 3.66, 18.58], [-7.16, 2.08, 18.58], [-7.16, 4.95, 18.8], [-9.77, 0.79, 18.8], [-8.85, 4.66, 19.97], [-6.25, 1.07, 19.97], [-10.35, 5.35, 20.96], [-7.75, 0.39, 20.96], [-8.3, 3.41, 21.11], [-5.7, 2.33, 21.11], [-9.11, 1.58, 22.44], [-6.51, 4.16, 22.44], [-7.32, 2.33, 23.77], [-9.92, 3.41, 23.77], [-5.27, 0.39, 23.92], [-7.87, 5.35, 23.92], [-6.79, 1.05, 24.9], [-9.38, 4.64, 24.92], [-8.5, 0.75, 26.18], [-5.85, 4.94, 26.01], [-5.87, 2.05, 26.29], [-8.48, 3.59, 26.27], [-9.35, 1.7, 27.67], [-6.74, 3.89, 27.35], [-7.88, 2.51, 28.46], [-5.27, 3.29, 28.39], [-9.82, 0.74, 29.26], [-7.29, 5.21, 28.41], [-8.98, 4.39, 29.46], [-5.25, 3.37, 52.6], [-4.1, 0.32, 51.66], [-6.12, 4.78, 51.88], [-6.04, 1.94, 51.83], [-3.61, 3.45, 51.83], [-7.06, 0.51, 51.27], [-3.11, 0.61, 50.07], [-6.8, 0.56, 49.44], [-4.01, 2.02, 49.35], [-3.97, 4.93, 49.29], [-6.62, 3.44, 49.42], [-4.93, 3.47, 48.72], [-6.58, 0.59, 47.6], [-4.88, 3.46, 46.91], [-2.27, 4.9, 46.9], [-2.27, 2.03, 46.91], [-4.88, 0.59, 46.91], [-3.18, 0.59, 46.21], [-4.84, 3.46, 45.07], [-3.14, 0.59, 44.37], [-5.74, 4.9, 44.37], [-5.74, 2.03, 44.37], [-3.14, 3.46, 44.37], [-6.65, 0.59, 43.68], [-3.11, 0.59, 42.53], [-6.61, 0.59, 41.84], [-4.01, 2.03, 41.84], [-4.01, 4.9, 41.84], [-6.61, 3.46, 41.84], [-4.91, 3.46, 41.15], [-6.58, 0.59, 40.0], [-4.88, 3.46, 39.31], [-2.27, 4.9, 39.3], [-2.27, 2.03, 39.31], [-4.88, 0.59, 39.31], [-3.18, 0.59, 38.61], [-4.84, 3.46, 37.47], [-3.14, 0.59, 36.77], [-5.74, 4.9, 36.77], [-5.74, 2.03, 36.77], [-3.14, 3.46, 36.77], [-6.66, 0.59, 36.11], [-2.87, 0.6, 34.94], [-6.57, 0.66, 34.29], [-3.98, 2.03, 34.57], [-3.92, 4.9, 34.44], [-6.76, 3.49, 34.43], [-4.98, 3.48, 33.97], [-6.34, 0.72, 32.48], [-4.22, 3.06, 32.28], [-2.25, 4.68, 31.98], [-2.23, 1.8, 31.62], [-4.63, 0.62, 31.9], [-3.06, 0.29, 31.1], [-0.04, 0.5, 52.6], [-9.31, 3.19, 51.66], [-0.91, 1.91, 51.88], [-0.84, 4.81, 51.83], [-8.82, 0.58, 51.83], [-1.85, 3.38, 51.27], [-8.31, 3.48, 50.07], [-1.59, 3.43, 49.44], [-9.21, 4.89, 49.35], [-9.18, 2.06, 49.29], [-1.41, 0.58, 49.42], [-10.13, 0.6, 48.72], [-1.37, 3.46, 47.6], [-10.08, 0.59, 46.91], [-7.48, 2.03, 46.9], [-7.48, 4.9, 46.91], [-10.08, 3.46, 46.91], [-8.38, 3.46, 46.21], [-10.05, 0.59, 45.07], [-8.35, 3.46, 44.37], [-0.54, 2.03, 44.37], [-0.54, 4.9, 44.37], [-8.35, 0.59, 44.37], [-1.44, 3.46, 43.68], [-8.31, 3.46, 42.53], [-1.41, 3.46, 41.84], [-9.21, 4.9, 41.84], [-9.22, 2.03, 41.84], [-1.41, 0.59, 41.84], [-10.12, 0.59, 41.15], [-1.37, 3.46, 40.0], [-10.08, 0.59, 39.31], [-7.48, 2.03, 39.3], [-7.48, 4.9, 39.31], [-10.08, 3.46, 39.31], [-8.38, 3.46, 38.61], [-10.05, 0.59, 37.47], [-8.35, 3.46, 36.77], [-0.54, 2.03, 36.77], [-0.54, 4.9, 36.77], [-8.35, 0.59, 36.77], [-1.43, 3.46, 36.08], [-8.54, 3.46, 34.94], [-1.36, 3.35, 34.25], [-9.26, 4.95, 34.05], [-9.26, 1.94, 34.1], [-1.24, 0.54, 34.03], [-10.05, 0.59, 33.06], [-1.31, 3.18, 32.41], [-10.01, 0.85, 31.12], [-7.29, 2.17, 31.95], [-7.29, 4.95, 32.09], [-9.95, 3.35, 32.04], [-8.26, 3.59, 31.42]], "largest_force_eV_per_A": 0.029}, "notes_on_the_results": {"warnings": ["CaNb₂O₆'s bare levels, and so the dipole, are those of its partly filled plane, and may be far from a real surface's. So may the line-up, where the crystals hardly bond."]}, "run_times": ["structure search with the learned potential PET-MAD and D3 (216 atoms): 300 s on 16 vCPUs (Intel Xeon).", "r²SCAN+rVV10 potentials and edges of a bulk crystal in our DFT code, 2 runs (6 to 36 atoms): 6 to 12 s each on 16 vCPUs (AMD EPYC).", "HSE06 band edges of a bulk crystal in our DFT code (36 atoms): 21 s on 60 vCPUs (AMD EPYC).", "HSE06 band edges of a bulk crystal in our DFT code (6 atoms): 9 s on 16 vCPUs (AMD EPYC).", "r²SCAN+rVV10 relaxation of a slab in our DFT code, 4 runs (108 to 216 atoms): 175 to 4,795 s each on 16 vCPUs (Intel Xeon).", "r²SCAN+rVV10 single point of a slab in our DFT code, 3 runs (108 to 216 atoms): 45 to 1,033 s each on 16 vCPUs (Intel Xeon)."]}